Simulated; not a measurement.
{"material": "I222 Ag₂BaSnS₄(001) on F-43m InSb(110)", "family": "junctions of semiconductors and insulators", "design": {"substrate": "InSb", "film": "Ag2BaSnS4", "fit": 1}, "method": "One abrupt interface between two stoichiometric slabs in vacuum, at 0 K, with the film strained to the substrate. Indices are on the axes of each space group's standard setting. Each crystal was relaxed beforehand in r²SCAN+rVV10 in VASP. The learned potential PET-MAD ranked its faces and endings, and with D3 chose the arrangement, and but for magnetic metals and some other magnets set the film's thinning and inner displacements and each slab's far face, which DFT holds as they are. r²SCAN+rVV10 in our DFT code (PAW, 480 eV, dipole correction) relaxed up to 6 Å on each side of the interface, and the same atoms of each slab alone, for up to three pairs of endings. The values are those of the pair with the highest work of separation less the cost of its two cuts, which is the potential's less what the bare slabs gain in DFT. Band edges are those of the unstrained bulk crystals in HSE06, plus any spin–orbit shift from r²SCAN in VASP, lined up by the atoms' potentials in each slab's middle, and followed to the interface along any field there.", "check_against_measurements": {"summary": "The valence offsets were compared with published measurements on 103 pairs, whatever face was measured, and the conduction offsets on 40, many of them derived from measured gaps. They were 0.91 and 0.93 eV off (root mean square). Half of the valence offsets were within 0.38 eV, but 19 missed by over 1 eV, and the worst by 3.9 eV. Sorted afterwards, those with a face that is said to be made neutral by a partly filled plane, or with a warning of a field, did no better than predicting no change, and those with a gap of over 6 eV were about 1.2 eV off. The work and the dipole are unchecked. About a fifth of the library was added after this comparison: most of its magnets, ordered alloys and semimetals, every crystal of over 24 atoms, and those with Pr, Nd or a noble gas.", "properties": {"valence offset": {"bar": "missed, with a mean error in a change of 0.92 eV, against a bar of 0.35 and 1.76 for predicting no change", "least_change_taken_as_resolved": "0.95 eV"}, "conduction offset": {"bar": "missed, with a mean error in a change of 0.70 eV, against a bar of 0.35 and 1.42 for predicting no change", "least_change_taken_as_resolved": "0.95 eV"}}}, "known_limit": "Our DFT code often warns that a k-mesh, which is shifted off Γ, lacks the crystal's symmetry. For 107 bulk crystals with that warning, the HSE06 gaps were within 0.1 eV of VASP's. Its effect on the slabs is untested.", "warnings": ["Nothing tests how far the two crystals would react in time, or whether this interface could be grown. Other faces, endings or oxygen contents can give very different values."], "caution": "Some of these results are doubtful; see the notes after them.", "substrate": {"formula": "InSb", "space_group": "F-43m", "lattice_lengths_A": [6.528, 6.528, 6.528], "face": "(110)", "cells_in_the_ending": 1, "outer_planes_before_relaxing": "InSb, InSb at 2.3 Å", "on_the_relaxed_bare_face": "each element's outermost atom lies at a depth of 0.0 Å for Sb and 0.8 Å for In", "hse06_gap_eV": 0.09, "r2scan_rvv10_gap_without_spin_orbit_coupling_eV": 0.09, "spin_orbit_coupling_included": true, "bare_ionisation_energy_eV": 4.6, "bare_electron_affinity_eV": 4.51}, "film": {"formula": "Ag2BaSnS4", "space_group": "I222", "lattice_lengths_A": [6.845, 7.15, 8.089], "face": "(001)", "cells_in_the_ending": 1, "outer_planes_before_relaxing": "AgS₂, BaSn at 1.5 Å, AgS₂ at 3.0 Å", "on_the_relaxed_bare_face": "each element's outermost atom lies at a depth of 0.0 Å for S, 0.0 Å for Ag, 1.3 Å for Sn and 1.7 Å for Ba", "note": "The lattice lengths are the unstrained crystal's, and the bare levels the strained film's.", "hse06_gap_eV": 1.32, "r2scan_rvv10_gap_without_spin_orbit_coupling_eV": 0.72, "spin_orbit_coupling_included": true, "bare_ionisation_energy_eV": 5.28, "bare_electron_affinity_eV": 3.96}, "fit": "2 cells of Ag₂BaSnS₄(001) on 3 of InSb(110), with [100] along [001], in 90.4 Å² and 156 atoms; the film is strained by −3.2% and −4.6% in the plane and +5.6% along its normal", "values": {"valence_offset_eV": -0.37, "conduction_offset_eV": 0.86, "work_of_separation_J_per_m2": 0.3, "shortest_distance_across_A": 2.88, "interface_dipole_eV": 0.31, "alignment": "straddling (type I), with the lower conduction edge in InSb and the higher valence edge in InSb"}, "standard_errors": {"valence_offset_eV": 0.2, "conduction_offset_eV": 0.2, "interface_dipole_eV": 0.2}, "definitions": {"valence_offset_eV": "The film's valence edge less the substrate's.", "conduction_offset_eV": "The film's conduction edge less the substrate's.", "work_of_separation_J_per_m2": "The energy to part the interface into two relaxed slabs, with the film still strained.", "shortest_distance_across_A": "The shortest distance between an atom of the substrate and one of the film.", "interface_dipole_eV": "How far joining raises the film's levels against the substrate's, from where a common vacuum level puts them.", "standard_errors": "Rough allowances for tied endings, a field in a slab, charge in r²SCAN's bands or a semimetal's gap on the k-mesh. They aren't statistical, and leave out the method's own error."}, "search": ["the learned potential PET-MAD, with D3's dispersion, relaxed 32 placings, and has a work of separation of 0.26 J/m² for this one", "InSb ends, before relaxing and in one cell of its face, in InSb, InSb at 2.3 Å", "Ag₂BaSnS₄ ends, before relaxing and in one cell of its face, in AgS₂, BaSn at 1.5 Å, AgS₂ at 3.0 Å", "Ag₂BaSnS₄ is chiral, and the search may have laid it in either hand"], "other_endings": [], "bonding": "shortest distance across 2.88 Å (Ag–Sb, the film's atom first); contacts within 1.17 times their covalent radii and 0.7 Å of both atoms' shortest: Ag–Sb 2.2 per nm² at 2.88–2.98 Å, Ba–Sb 1.1 per nm² at 4.06 Å", "structure": {"cell_A": [[0.0, 6.528, 0.0], [-13.847, 0.0, 0.0], [0.0, 0.0, 61.44]], "symbols": "In Sb In Sb In Sb In Sb In Sb In Sb In Sb In Sb In Sb In Sb In Sb In Sb In Sb In Sb In Sb In Sb In Sb In Sb In Sb In Sb In Sb In Sb In Sb In Sb In Sb In Sb In Sb In Sb In Sb In Sb Ag S S Ba Sn S S Ag Ag S S Ba Sn S S Ag Ag S S Ba Sn S S Ag Ag S S Ba Sn S S Ag Ag S S Ba Sn S S Ag Ag S S Ba Sn S S Ag Ag S S Ba Sn S S Ag Ag S S Ba Sn S S Ag Ag S S Ba Sn S S Ag Ag S S Ba Sn S S Ag Ag S S Ba Sn S S Ag Ag S S Ba Sn S S Ag", "substrate_atoms": 60, "positions_from_the_learned_potential_A": [[-6.93, 3.73, 7.43], [-9.23, 5.1, 6.62], [-9.22, 6.47, 9.12], [-6.92, 1.58, 9.21], [-6.92, 3.26, 11.48], [-9.23, 4.9, 11.48], [-9.23, 0.0, 13.79], [-6.92, 1.63, 13.79], [-6.92, 3.26, 16.1], [-9.23, 4.9, 16.1], [-9.23, 0.0, 18.41], [-6.92, 1.63, 18.41], [-6.92, 3.26, 20.72], [-9.23, 4.9, 20.72], [-9.23, 0.0, 23.02], [-6.92, 1.63, 23.02], [-7.01, 3.16, 25.43], [-9.25, 4.9, 25.39], [-9.29, 0.35, 27.43], [-6.84, 1.69, 27.85], [-2.31, 3.73, 7.43], [-4.62, 5.1, 6.62], [-4.61, 6.47, 9.12], [-2.3, 1.58, 9.21], [-2.31, 3.26, 11.48], [-4.62, 4.9, 11.48], [-4.62, 0.0, 13.79], [-2.31, 1.63, 13.79], [-2.31, 3.26, 16.1], [-4.62, 4.9, 16.1], [-4.62, 0.0, 18.41], [-2.31, 1.63, 18.41], [-2.31, 3.26, 20.72], [-4.62, 4.9, 20.72], [-4.62, 0.0, 23.02], [-2.31, 1.63, 23.02], [-2.27, 3.29, 25.29], [-4.66, 4.76, 25.22], [-4.58, 0.32, 27.02], [-2.35, 1.84, 27.68], [-11.54, 3.73, 7.43], [-13.85, 5.1, 6.62], [-13.84, 6.47, 9.12], [-11.53, 1.58, 9.21], [-11.54, 3.26, 11.48], [0.0, 4.9, 11.48], [0.0, 0.0, 13.79], [-11.54, 1.63, 13.79], [-11.54, 3.26, 16.1], [0.0, 4.9, 16.1], [0.0, 0.0, 18.41], [-11.54, 1.63, 18.41], [-11.54, 3.26, 20.72], [0.0, 4.9, 20.72], [0.0, 0.0, 23.02], [-11.54, 1.63, 23.02], [-11.5, 3.19, 25.42], [-13.8, 4.86, 25.28], [-0.0, 0.45, 27.09], [-11.6, 1.88, 27.94], [-4.84, 5.51, 54.78], [-3.4, 3.65, 54.82], [-13.21, 0.86, 54.82], [-1.37, 5.51, 53.16], [-11.76, 2.25, 53.52], [-13.14, 3.49, 51.98], [-3.45, 0.99, 51.99], [-4.84, 5.51, 51.69], [-1.38, 2.24, 50.75], [-13.8, 0.27, 50.46], [-2.8, 4.21, 50.46], [-4.84, 2.24, 49.07], [-1.37, 5.5, 49.06], [-2.78, 0.27, 47.64], [-13.81, 4.2, 47.64], [-1.38, 2.24, 47.49], [-4.84, 5.5, 46.36], [-3.42, 3.53, 46.21], [-13.17, 0.95, 46.21], [-1.37, 5.5, 44.79], [-4.84, 2.24, 44.79], [-13.17, 3.54, 43.37], [-3.43, 0.94, 43.37], [-4.84, 5.5, 43.22], [-1.38, 2.24, 42.09], [-13.81, 0.27, 41.94], [-2.79, 4.21, 41.94], [-4.84, 2.24, 40.52], [-1.37, 5.5, 40.52], [-2.78, 0.27, 39.1], [-13.81, 4.2, 39.1], [-1.38, 2.24, 38.94], [-11.76, 5.5, 37.82], [-3.42, 3.53, 37.67], [-13.17, 0.95, 37.67], [-1.37, 5.5, 36.25], [-4.84, 2.24, 36.25], [-13.17, 3.52, 34.82], [-3.43, 0.93, 34.84], [-4.86, 5.5, 34.62], [-1.35, 2.16, 33.54], [-13.78, 0.2, 33.25], [-2.73, 4.17, 33.48], [-4.87, 2.29, 32.15], [-1.42, 5.41, 31.88], [-3.01, 0.22, 30.73], [-0.06, 4.06, 30.46], [-1.55, 2.16, 30.43], [-11.77, 5.51, 54.78], [-10.32, 3.65, 54.82], [-6.29, 0.86, 54.82], [-8.3, 5.51, 53.16], [-4.84, 2.25, 53.52], [-6.22, 3.49, 51.98], [-10.38, 0.99, 51.99], [-11.77, 5.51, 51.69], [-8.3, 2.24, 50.75], [-6.87, 0.27, 50.46], [-9.72, 4.21, 50.46], [-11.76, 2.24, 49.07], [-8.3, 5.5, 49.06], [-9.71, 0.27, 47.64], [-6.89, 4.2, 47.64], [-8.3, 2.24, 47.49], [-11.76, 5.5, 46.36], [-10.35, 3.53, 46.21], [-6.25, 0.95, 46.21], [-8.3, 5.5, 44.79], [-11.76, 2.24, 44.79], [-6.25, 3.54, 43.37], [-10.35, 0.94, 43.37], [-11.76, 5.5, 43.22], [-8.3, 2.24, 42.09], [-6.88, 0.27, 41.94], [-9.71, 4.21, 41.94], [-11.76, 2.24, 40.52], [-8.3, 5.5, 40.52], [-9.71, 0.27, 39.1], [-6.89, 4.2, 39.1], [-8.3, 2.24, 38.94], [-4.84, 5.5, 37.82], [-10.35, 3.53, 37.67], [-6.25, 0.95, 37.67], [-8.3, 5.5, 36.25], [-11.76, 2.24, 36.25], [-6.28, 3.53, 34.85], [-10.35, 0.94, 34.83], [-11.76, 5.5, 34.61], [-8.34, 2.26, 33.56], [-6.92, 0.28, 33.38], [-9.72, 4.25, 33.29], [-11.78, 2.27, 31.97], [-8.25, 5.51, 31.85], [-9.69, 0.31, 30.43], [-6.83, 4.18, 30.51], [-8.24, 2.24, 30.43]], "relaxed_positions_A": [[-6.93, 3.73, 7.43], [-9.23, 5.1, 6.62], [-9.22, 6.47, 9.12], [-6.92, 1.58, 9.21], [-6.92, 3.26, 11.48], [-9.23, 4.9, 11.48], [-9.23, 0.0, 13.79], [-6.92, 1.63, 13.79], [-6.92, 3.26, 16.1], [-9.23, 4.9, 16.1], [-9.23, 0.0, 18.41], [-6.92, 1.63, 18.41], [-6.92, 3.26, 20.72], [-9.23, 4.9, 20.72], [-9.23, 0.0, 23.02], [-6.92, 1.63, 23.02], [-6.99, 3.16, 25.44], [-9.25, 4.89, 25.4], [-9.3, 0.32, 27.49], [-6.85, 1.67, 27.85], [-2.31, 3.73, 7.43], [-4.62, 5.1, 6.62], [-4.61, 6.47, 9.12], [-2.3, 1.58, 9.21], [-2.31, 3.26, 11.48], [-4.62, 4.9, 11.48], [-4.62, 0.0, 13.79], [-2.31, 1.63, 13.79], [-2.31, 3.26, 16.1], [-4.62, 4.9, 16.1], [-4.62, 0.0, 18.41], [-2.31, 1.63, 18.41], [-2.31, 3.26, 20.72], [-4.62, 4.9, 20.72], [-4.62, 0.0, 23.02], [-2.31, 1.63, 23.02], [-2.26, 3.28, 25.29], [-4.65, 4.76, 25.23], [-4.56, 0.31, 27.04], [-2.36, 1.88, 27.7], [-11.54, 3.73, 7.43], [-13.85, 5.1, 6.62], [-13.84, 6.47, 9.12], [-11.53, 1.58, 9.21], [-11.54, 3.26, 11.48], [0.0, 4.9, 11.48], [0.0, 0.0, 13.79], [-11.54, 1.63, 13.79], [-11.54, 3.26, 16.1], [0.0, 4.9, 16.1], [0.0, 0.0, 18.41], [-11.54, 1.63, 18.41], [-11.54, 3.26, 20.72], [0.0, 4.9, 20.72], [0.0, 0.0, 23.02], [-11.54, 1.63, 23.02], [-11.52, 3.2, 25.41], [-13.8, 4.88, 25.3], [-0.02, 0.44, 27.15], [-11.61, 1.9, 27.94], [-4.84, 5.52, 54.78], [-3.4, 3.65, 54.82], [-13.21, 0.86, 54.82], [-1.37, 5.51, 53.15], [-11.76, 2.25, 53.52], [-13.14, 3.49, 51.97], [-3.45, 1.0, 51.99], [-4.84, 5.52, 51.69], [-1.38, 2.24, 50.74], [-13.8, 0.28, 50.45], [-2.8, 4.22, 50.46], [-4.84, 2.24, 49.06], [-1.37, 5.51, 49.06], [-2.78, 0.28, 47.64], [-13.81, 4.21, 47.64], [-1.38, 2.24, 47.48], [-4.84, 5.51, 46.36], [-3.42, 3.54, 46.21], [-13.17, 0.95, 46.21], [-1.37, 5.51, 44.79], [-4.84, 2.24, 44.79], [-13.17, 3.54, 43.37], [-3.43, 0.94, 43.37], [-4.84, 5.51, 43.21], [-1.38, 2.24, 42.09], [-13.81, 0.27, 41.93], [-2.79, 4.22, 41.94], [-4.84, 2.24, 40.52], [-1.37, 5.51, 40.51], [-2.78, 0.28, 39.09], [-13.81, 4.21, 39.1], [-1.38, 2.24, 38.94], [-11.76, 5.51, 37.82], [-3.42, 3.54, 37.66], [-13.17, 0.95, 37.66], [-1.37, 5.51, 36.24], [-4.84, 2.24, 36.24], [-13.17, 3.52, 34.81], [-3.43, 0.93, 34.83], [-4.85, 5.49, 34.6], [-1.35, 2.15, 33.56], [-13.77, 0.21, 33.25], [-2.72, 4.17, 33.46], [-4.86, 2.31, 32.14], [-1.4, 5.41, 31.88], [-2.99, 0.23, 30.73], [-0.04, 4.08, 30.43], [-1.52, 2.17, 30.45], [-11.77, 5.52, 54.78], [-10.32, 3.65, 54.82], [-6.29, 0.86, 54.82], [-8.3, 5.51, 53.15], [-4.84, 2.25, 53.52], [-6.22, 3.49, 51.97], [-10.38, 1.0, 51.99], [-11.77, 5.52, 51.69], [-8.3, 2.24, 50.74], [-6.87, 0.28, 50.45], [-9.72, 4.22, 50.46], [-11.76, 2.24, 49.06], [-8.3, 5.51, 49.06], [-9.71, 0.28, 47.64], [-6.89, 4.21, 47.64], [-8.3, 2.24, 47.48], [-11.76, 5.51, 46.36], [-10.35, 3.54, 46.21], [-6.25, 0.95, 46.21], [-8.3, 5.51, 44.79], [-11.76, 2.24, 44.79], [-6.25, 3.54, 43.37], [-10.35, 0.94, 43.37], [-11.76, 5.51, 43.21], [-8.3, 2.24, 42.09], [-6.88, 0.27, 41.93], [-9.71, 4.22, 41.94], [-11.76, 2.24, 40.52], [-8.3, 5.51, 40.51], [-9.71, 0.28, 39.09], [-6.89, 4.21, 39.1], [-8.3, 2.24, 38.94], [-4.84, 5.51, 37.82], [-10.35, 3.54, 37.66], [-6.25, 0.95, 37.66], [-8.3, 5.51, 36.24], [-11.76, 2.24, 36.24], [-6.28, 3.54, 34.84], [-10.35, 0.95, 34.82], [-11.76, 5.5, 34.6], [-8.35, 2.27, 33.55], [-6.93, 0.3, 33.36], [-9.72, 4.26, 33.26], [-11.78, 2.27, 31.98], [-8.25, 5.52, 31.83], [-9.7, 0.3, 30.4], [-6.83, 4.19, 30.48], [-8.24, 2.24, 30.42]], "largest_force_eV_per_A": 0.035}, "notes_on_the_results": {"warnings": ["r²SCAN inverts InSb's bands, at least with spin–orbit coupling, so its shifts are those of its p and s levels at Γ, which were told apart once beforehand. Its edges are less sure for that.", "In r²SCAN's narrower gaps the two crystals' bands overlap, so charge that passes between them may make the offsets too small."]}, "run_times": ["structure search with the learned potential PET-MAD and D3 (156 atoms): 271 s on 16 vCPUs (Intel Xeon).", "r²SCAN+rVV10 potentials and edges of a bulk crystal in our DFT code, 2 runs (2 to 8 atoms): 5 to 7 s each on 16 vCPUs (AMD EPYC).", "HSE06 band edges of a bulk crystal in our DFT code, 2 runs (2 to 8 atoms): 6 to 9 s each on 16 vCPUs (AMD EPYC).", "r²SCAN+rVV10 relaxation of a slab in our DFT code, 3 runs (60 to 156 atoms): 75 to 489 s each on 16 vCPUs (AMD EPYC).", "r²SCAN+rVV10 single point of a slab in our DFT code, 3 runs (60 to 156 atoms): 37 to 233 s each on 16 vCPUs (AMD EPYC)."]}